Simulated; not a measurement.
{"series": "Adsorption of OHx on fluorinated bixbyite Y₂O₃(111), with 3.1 bridging F per nm²", "what_changes": "the number of H", "about": "These values are gathered from the members' own records, and the series may have further members that aren't given here. A pair of members is compared in the methods that have both. The methods disagree on it if two put it in opposite orders, each by more than any stated margin, and it's otherwise too close to tell if one is within that margin. Signs are counted likewise. A percentage is null where the mean size is within the margin. Agreement between methods doesn't show that they're right.", "quantities": [{"quantity": "adsorption energy, in eV", "methods_and_checks": ["Plane-wave PAW DFT, with one adsorbate in a periodic slab's cell. A learned potential proposed the poses, r²SCAN+rVV10 relaxed the best, and the other functionals took its lowest structure, which they relaxed again on metals and left as it was elsewhere, so another form may be lower in them. Each value is for the lowest structure found in which the adsorbate stays whole, counted from the clean slab and the free adsorbate, and is negative for binding. A member that reacted in every start, or in effect in its lowest structure, is missing. Reactions weren't searched for and no barrier was calculated, so a member with no remark on a lower product may be only metastable too. Members can also differ in their cell, as each one's coverage shows, and unlike surfaces in their slab's thickness and in how fully they're ended."], "members": [{"member": "O", "note": "0.5 per nm²; O bonded to the surface's Y at 2.30 Å; its class is unchecked against measurements", "r²SCAN+rVV10": -2.99, "rev-vdW-DF2": -3.25, "RPBE-D3": -2.75, "HSE06-D3": -2.79, "ωB97M-V": -2.86}, {"member": "OH", "note": "0.5 per nm²; O bonded to the surface's Y at 2.31 Å, with 2 Y–F bonds of the slab opened; its class is unchecked against measurements; its own record has a doubt", "r²SCAN+rVV10": -1.97, "rev-vdW-DF2": -2.15, "RPBE-D3": -1.89, "HSE06-D3": -1.69}, {"member": "H2O", "note": "0.5 per nm²; O bonded to the surface's Y at 2.42 Å, hydrogen-bonded; its class is unchecked against measurements", "r²SCAN+rVV10": -1.1, "rev-vdW-DF2": -1.01, "RPBE-D3": -0.94, "HSE06-D3": -1.12, "ωB97M-V": -1.07}], "agreement": {"margin": 0.05, "all methods": {"on_each_member's_sign": {"agree": 3, "disagree": 0}, "on_each_pair's_order": {"agree": 3, "disagree": 0}}, "rev-vdW-DF2 against r²SCAN+rVV10": {"on_each_member's_sign": {"agree": 3, "disagree": 0}, "on_each_pair's_order": {"agree": 3, "disagree": 0}, "mean_difference": -0.117, "mean_absolute_difference_as_percent_of_the_mean_size": 8.7, "mean_absolute_difference_in_changes_between_members_as_percent_of_their_mean_size": 18.5}, "RPBE-D3 against r²SCAN+rVV10": {"on_each_member's_sign": {"agree": 3, "disagree": 0}, "on_each_pair's_order": {"agree": 3, "disagree": 0}, "mean_difference": 0.16, "mean_absolute_difference_as_percent_of_the_mean_size": 7.9, "mean_absolute_difference_in_changes_between_members_as_percent_of_their_mean_size": 8.5}, "HSE06-D3 against r²SCAN+rVV10": {"on_each_member's_sign": {"agree": 3, "disagree": 0}, "on_each_pair's_order": {"agree": 3, "disagree": 0}, "mean_difference": 0.153, "mean_absolute_difference_as_percent_of_the_mean_size": 8.3, "mean_absolute_difference_in_changes_between_members_as_percent_of_their_mean_size": 15.9}, "ωB97M-V against r²SCAN+rVV10": {"on_each_member's_sign": {"agree": 2, "disagree": 0}, "on_each_pair's_order": {"agree": 1, "disagree": 0}, "mean_difference": 0.08, "mean_absolute_difference_as_percent_of_the_mean_size": 3.9, "mean_absolute_difference_in_changes_between_members_as_percent_of_their_mean_size": 5.3}}}]}